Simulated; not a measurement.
{"series": "Thermal ALD from Ni(PF3)4 and AlI3 and then H2", "what_changes": "the film or its face", "about": "These values are gathered from the members' own records, and the series may have further members that aren't given here. A pair of members is compared in the methods that have both. The methods disagree on it if two put it in opposite orders, each by more than any stated margin, and it's otherwise too close to tell if one is within that margin. Signs are counted likewise. A percentage is null where the mean size is within the margin. Agreement between methods doesn't show that they're right.", "quantities": [{"quantity": "the width of the film's window of self-limited growth up to 400 °C, in K (25 for each temperature in it)", "methods_and_checks": ["Our own mean-field simulations of thermal ALD on one face of the film, every 25 °C from 50 to 650 °C, with rate constants from plane-wave DFT: rev-vdW-DF2's structures and vibrations, and each functional's single points. Doses are 10 Pa of the precursor for 2 s and 100 Pa of each co-reactant for 10 s. optB88-vdW is close kin to rev-vdW-DF2, and RPBE has no dispersion, which can give a molecule a false barrier to landing. The model has only the film's own surface and buries free carbon only where a quantity says so, so it can miss the decomposition that ends a real window. It assumes that by-products never return, so that an uphill cycle can run, that a dose of Si or B limits itself, and that just one layer of a compound film can react in a cycle, and mixes freely. It also assumes that H and a co-reactant's own species don't crowd the precursor's, though in DFT's layers they do. Many windows rest on that, so a note gives rev-vdW-DF2's value with shared crowding where it differs. Each cycle has its own list of steps, whose choice can change a carbon-bearing precursor's growth hundreds of times, and decide whether there is any. A full layer can jam, since a step's products need their whole size in it, which can give a false lack of growth. Growth can be very sensitive to those sizes: making one residue 7% smaller cut one cycle's a hundredfold, and giving fragments that differ only in H their own sizes, in place of one, moved some onsets by over 200 K, in several functionals alike. Growth counts as the film's where it's near its composition, the precursor doesn't go on depositing with its residues, and no one foreign solid stays favoured, with over one atom a nm² of its foreign elements on the face, through all the doses (in unlimited growth, the precursor's) of the last cycle, or of most of the last ones where they swing. One usually is after some dose, so a real film may be impure. Growth doesn't count as self-limited where a longer dose of the precursor, or of a co-reactant with Al or Zn, was found to raise the deposit steeply, to several layers. All four functionals put every checked deposition from a halide, a carbonyl or RuO4 too far uphill, by about half of its enthalpy's mean size, so a lack of growth, or etching, may be false even where they agree. This model missed our pass mark against published processes (70% of each outcome right, and temperatures within 50 K, better than guessing their median and 75% in order). So did an earlier version, whose cases guided its changes. It ran at its own doses, on flat faces, and is fitted to no case, but wasn't built blind to any. Growth counted, self-limited or not, at any temperature that the paper tried, unless one foreign solid stayed favoured. The figures are rev-vdW-DF2's. Its new cases are too few for a pass. Of 6 processes that grew the metal, it grew it in 3, but all of those are just old cases with one more dose. In 6 that grew an oxide or a nitride, it grew no metal, but nothing else either. For 7 precursors, its temperatures of decomposition were a mean 219 K from the published ones (42% of the absolute temperature; +162 K with its sign), or 120 K (23%; +40 K) if their carbon can become graphite, against 85 K for guessing their median. Many of the published ones are only upper bounds, and one is disputed. On the old cases, which are no test of the changes, it grew the metal in 19 of the 24 that did (RPBE in 4, and rev-vdW-DF2 in 2 if every adsorbate crowds every other), and wrongly in 3 of the 11 that didn't. It was off by 78 K (16%; +58 K) in 18 lowest reported temperatures of growth, against 47 K for guessing, and by 267 K (50%; +255 K) in 8 of decomposition, or 126 K (24%; +37 K) with graphite, against 86 K. Temperatures outside 50 to 650 °C count as those ends, and without graphite 9 of the 15 precursors didn't decompose below 650 °C. Most of the processes that grew the metal burn the ligands of Ru, Rh or Ir, and none confirms the model's growth from a chloride, or of a silicide or an aluminide. The model also missed our pass mark on published processes for Co, Cu, Ni, Pt, W and four nitrides, with no silicide or aluminide among them. They were listed beforehand, but the model was then changed after runs on closely related cycles, and a few weren't calculated. In rev-vdW-DF2 it grew the metal in 13 of 15 that did (7 if every adsorbate crowds every other, and 4 in RPBE), though two of those were only a Cu precursor's own decomposition. The count stayed at 13 until more of nitrogen's steps were added, which made it 14, but that came after these results had been seen, so the gain is no test. It grew the metal in just 2 of 12 more that had been set aside as poorer tests. It grew a conducting nitride in 2 of 10 that did, and only from 450 °C. Of 28 that gave an oxide, another nitride or nothing, it wrongly grew the conductor in 11 (4 with that crowding), and nothing in 14. With O₂ or O₃ as the only co-reactant, all 12 processes of Co, Cu, Ni and W really gave oxides, but it gave the metal in 7. It was off by a mean 122 K (23% of the absolute temperature; +89 K with its sign) in 11 lowest reported temperatures of growth, most of all on the nitrides, against 79 K for guessing their median. In 11 temperatures of decomposition, many only bounds and none on Cu or Ni, it was off by 264 K (51%; +264 K), or 135 K (26%; +84 K) with graphite, against 66 K. Those figures count as 650 °C the 2 that didn't grow below that, and the 7 that didn't decompose (1 with graphite)."], "members": [{"member": "NiAl(110)", "rev-vdW-DF2": 0.0, "r²SCAN+rVV10": 0.0, "optB88-vdW": 0.0, "RPBE": 0.0}, {"member": "Ni₂Al₃(10-11)", "rev-vdW-DF2": 0.0, "r²SCAN+rVV10": 0.0, "optB88-vdW": 0.0, "RPBE": 0.0}], "agreement": {"margin": 25.0, "all methods but RPBE": {"on_each_member's_sign": {"agree": 0, "disagree": 0, "too_close_to_tell": 2}, "on_each_pair's_order": {"agree": 0, "disagree": 0, "too_close_to_tell": 1}}, "all methods": {"on_each_member's_sign": {"agree": 0, "disagree": 0, "too_close_to_tell": 2}, "on_each_pair's_order": {"agree": 0, "disagree": 0, "too_close_to_tell": 1}}, "r²SCAN+rVV10 against rev-vdW-DF2": {"on_each_member's_sign": {"agree": 0, "disagree": 0, "too_close_to_tell": 2}, "on_each_pair's_order": {"agree": 0, "disagree": 0, "too_close_to_tell": 1}, "mean_difference": 0.0, "mean_absolute_difference_as_percent_of_the_mean_size": null, "mean_absolute_difference_in_changes_between_members_as_percent_of_their_mean_size": null}, "optB88-vdW against rev-vdW-DF2": {"on_each_member's_sign": {"agree": 0, "disagree": 0, "too_close_to_tell": 2}, "on_each_pair's_order": {"agree": 0, "disagree": 0, "too_close_to_tell": 1}, "mean_difference": 0.0, "mean_absolute_difference_as_percent_of_the_mean_size": null, "mean_absolute_difference_in_changes_between_members_as_percent_of_their_mean_size": null}, "RPBE against rev-vdW-DF2": {"on_each_member's_sign": {"agree": 0, "disagree": 0, "too_close_to_tell": 2}, "on_each_pair's_order": {"agree": 0, "disagree": 0, "too_close_to_tell": 1}, "mean_difference": 0.0, "mean_absolute_difference_as_percent_of_the_mean_size": null, "mean_absolute_difference_in_changes_between_members_as_percent_of_their_mean_size": null}}}]}